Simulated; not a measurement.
{"title": "Ti dissolved in NbO-type WN", "series": ["Guests in NbO-type WN, between the sites", "Guests in NbO-type WN, on the W site", "Ti in conducting nitrides, between the sites", "Ti in conducting nitrides, on a metal's site"], "method": "Plane-wave PAW DFT in our DFT code, in a neutral periodic cell of the ideal crystal, of fixed size, at 0 K, with no zero-point energy or spin–orbit coupling. The learned potentials PET-MAD-S 1.6 and PET-OMat-S 1.0 proposed starting structures, and give none of the values. r²SCAN relaxed them with quicker settings: a 2×2×2 k-mesh, a smearing of 0.2 eV, coarser grids, larger cores for a host's late metals, and plane waves that fade out around 390 eV. r²SCAN's energies are single points at those structures, on a 6×6×6 mesh (interpolated from a coarser one) with that cutoff at 510 eV and a search for lower electronic and magnetic states, and are extrapolated from a smearing of 0.1 eV to none. PBEsol, RPBE and optB86b-vdW gave single points on the coarse mesh, with spin only where r²SCAN has moments and with those structures stretched to each one's own lattice, and take r²SCAN's correction for the mesh.", "definitions": "A solution energy is that of putting one guest atom in the crystal, and is positive where that costs energy. The guest comes from hexagonal close-packed Ti. A removed host atom goes to a reservoir at either of two limits. Each is where the host meets that pure element (body-centred cubic W; N₂ gas) or, if that comes first, where the other element's vacancies cost nothing. Each method has its own limits, which are named as in r²SCAN. These are outer bounds, which ignore antisites, the host's other compounds and any that the guest would form. A relaxation volume is by how much the defect would swell a free crystal, from the cell's pressure. The strain energy is roughly what that swelling would take off the solution energy, and hasn't been taken off. A route's highest saddle includes the making of any vacancy, and so is its activation energy in equilibrium, along its easiest direction. Routes and sites that aren't listed aren't compared, and may be lower.", "known_errors": "These solution energies haven't been checked against measurements. Interstitials' barriers in compounds haven't been checked against measurements. In tests, a final mesh 1.6 times as dense moved 9 solution energies by 0.03 eV on average (0.9% of their size, and 0.06 eV at most). Cells of twice the size moved 15 solution energies by 0.05 eV on average (1.4% of their size, and 0.19 eV at most). VASP in our DFT code's place moved 9 solution energies by 0.01 eV on average (0.3% of their size, and 0.03 eV at most).", "doubts": ["Some of these results are doubtful; see the notes after them."], "host": {"name": "NbO-type WN", "structure": "NbO type, which is rock salt with ordered vacancies on a quarter of both sites", "space_group": "Pm-3m (221)", "r²SCAN lattice constants, Å": [4.101, 4.101, 4.101], "r²SCAN bulk modulus, GPa": 371, "supercell": "96 sites, at least 11.6 Å from their images", "formation energy, eV per atom": {"r²SCAN": -0.48, "PBEsol": -0.55, "RPBE": -0.24, "optB86b-vdW": -0.54}, "r²SCAN mean Bader charges, e": {"W": 1.51, "N": -1.51}, "r²SCAN chemical potentials, in eV from the pure elements'": {"W-rich": {"W": 0.0, "N": -0.96}, "N-rich": {"W": -0.96, "N": 0.0}}}, "sites": {"on the W site": {"solution energy, eV": {"against pure W": {"r²SCAN": -1.51, "PBEsol": -1.34, "RPBE": -1.35, "optB86b-vdW": -1.4}, "W-rich": {"r²SCAN": -1.51, "PBEsol": -1.34, "RPBE": -1.35, "optB86b-vdW": -1.4}, "N-rich": {"r²SCAN": -2.47, "PBEsol": -2.43, "RPBE": -1.82, "optB86b-vdW": -2.49}}, "agreement": "r²SCAN, PBEsol, RPBE and optB86b-vdW put its value against pure W from -1.51 to -1.34 eV, a spread of 11% of r²SCAN's value.", "in r²SCAN": {"guest's nearest atoms' distances, Å": {"N": [2.06, 2.07, 2.07, 2.07]}, "guest's Bader charge, e": 1.7, "guest's Bader volume, Å³": 8.3, "guest's moment, μB": 0.0, "relaxation volume, Å³": -0.6, "those distances in the perfect crystal, Å": {"N": [2.05, 2.05, 2.05, 2.05]}, "guest's distance from the site, Å": 0.0, "largest move of a host atom, Å": 0.03, "strain energy of the fixed cell, eV": 0.0, "atoms around the guest (x y z from it, Å)": "N 2.06 0.00 0.00; N -2.07 0.00 0.00; N 0.00 0.00 2.07; N 0.00 0.00 -2.07; W 2.06 -2.03 0.00; W -2.06 -2.03 0.00; W -2.06 2.03 0.00; W 2.06 2.03 0.00; W 0.00 -2.03 -2.06; W 0.00 2.03 2.06; W 0.00 -2.03 2.06; W 0.00 2.03 -2.06"}}, "added, as an interstitial": {"solution energy, eV": {"r²SCAN": -2.6, "PBEsol": -2.82, "RPBE": -2.22, "optB86b-vdW": -2.72}, "agreement": "r²SCAN, PBEsol, RPBE and optB86b-vdW put it from -2.82 to -2.22 eV, a spread of 23% of r²SCAN's value.", "in r²SCAN": {"form": "The guest lies off the sites, 2.05 Å from the nearest.", "guest's nearest atoms' distances, Å": {"N": [2.07, 2.07, 2.07, 2.07, 2.08, 2.08]}, "guest's Bader charge, e": 1.81, "guest's Bader volume, Å³": 7.1, "guest's moment, μB": 0.0, "relaxation volume, Å³": 7.8, "atoms around the guest (x y z from it, Å)": "N -2.07 0.00 0.00; N 0.00 -2.07 0.00; N 2.07 0.00 0.00; N 0.00 2.07 0.00; N 0.00 0.00 -2.08; N 0.00 0.00 2.08; W 0.00 2.05 2.09; W 2.05 0.00 -2.09; W 0.00 -2.05 2.09; W -2.05 0.00 -2.09; W 0.00 -2.13 -2.09; W -2.13 0.00 2.09; W 2.13 0.00 2.09; W 0.00 2.13 -2.09; W -2.11 2.11 0.00; W 2.11 -2.11 0.00; W -2.11 -2.11 0.00; W 2.11 2.11 0.00", "strain energy of the fixed cell, eV": 0.06}}}, "compared": {"W-rich": {"lowest of these sites": {"r²SCAN": "interstitial", "PBEsol": "interstitial", "RPBE": "interstitial", "optB86b-vdW": "interstitial"}, "each route's highest saddle over the guest on its lowest site, eV": {"as an interstitial": {"r²SCAN": 6.3, "PBEsol": 6.4, "RPBE": 6.05, "optB86b-vdW": 6.16}}}, "N-rich": {"lowest of these sites": {"r²SCAN": "interstitial", "PBEsol": "interstitial", "RPBE": "interstitial", "optB86b-vdW": "interstitial"}, "each route's highest saddle over the guest on its lowest site, eV": {"as an interstitial": {"r²SCAN": 6.3, "PBEsol": 6.4, "RPBE": 6.05, "optB86b-vdW": 6.16}}}}, "notes_on_the_results": {"doubts": ["The route as an interstitial has doubts, which its own record lists."]}, "run_times": ["r²SCAN relaxation of the perfect supercell, in our DFT code (96 atoms): 46 s on 16 vCPUs (AMD EPYC).", "r²SCAN single points at the full cutoff, on the fine mesh with a search for lower electronic states, and on the coarse mesh, in our DFT code, 5 runs (96 to 97 atoms): 579 to 1,096 s each on 16 vCPUs (AMD EPYC, Intel Xeon).", "single points in PBEsol, RPBE, optB86b-vdW, in our DFT code, 3 runs (96 to 97 atoms): 85 to 801 s each on 8 vCPUs (AMD EPYC).", "relaxations of a reference crystal or molecule in each functional, in our DFT code, 8 runs (1 to 6 atoms): 7 to 14 s each on 8 vCPUs (AMD EPYC).", "a search for single sites' forms with the learned potential PET-OMat-S 1.0, which only proposes structures (96 atoms): 128 s on 4 vCPUs (AMD EPYC).", "r²SCAN relaxations of one site, in our DFT code (96 atoms): 115 s on 8 vCPUs (AMD EPYC).", "a search for forms and paths with the learned potential PET-OMat-S 1.0, which only proposes structures, 2 runs (97 atoms): 1,301 to 1,819 s each on 8 vCPUs (AMD EPYC).", "a stretch of the search for the lowest path, which is many r²SCAN relaxations and elastic bands, in our DFT code, 8 runs (97 atoms): 7 to 3,549 s each on 16 vCPUs (AMD EPYC, Intel Xeon).", "a search for forms and paths with the learned potential PET-MAD-S 1.6, which only proposes structures (97 atoms): 2,153 s on 8 vCPUs (Intel Xeon).", "single points in HSE06, in our DFT code (97 atoms): 72 s on one H100."]}